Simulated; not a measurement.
{"formula": "Ca4GeBr4", "space_group": "C2/m", "property": "band gap", "method": {"name": "HSE06, without phonons or spin–orbit coupling, but for the values that name the coupling", "program": "dft", "known_error": "In our tests on 27 semiconductors to which it gave under 1 eV, HSE06 missed the measured gap by 0.2 eV on average."}, "notes": ["Coordinates of k are in the reciprocal axes of the conventional cell."], "values": {"band_gap_eV": 0.98, "gap_type": "indirect", "valence_top_at": "Γ", "conduction_bottom_at": "zone-boundary point k = (1, 0, 0)", "least_direct_gap_eV": 1.09, "least_direct_gap_at": "zone-boundary point k = (1, 0, 0)", "band_gap_with_spin_orbit_eV": 0.98}, "structure": {"cell": {"a": 14.178, "b": 4.286, "c": 10.214, "beta": 119.25}, "sites": [["Ca", "4i", 0.1865, 0, 0.2835], ["Ca", "4i", 0.4152, 0, 0.0985], ["Ge", "2a", 0, 0, 0], ["Br", "4i", 0.197, 0, 0.7966], ["Br", "4i", 0.3857, 0, 0.5834]], "relaxed_in": "r²SCAN+rVV10", "starting_structure": "a guess, made by putting other elements into another crystal's structure, and relaxing or resizing it with learned potentials"}, "ground_state": {"method": "r²SCAN+rVV10", "program": "dft", "energy_above_hull_meV_per_atom": 0, "band_gap_eV": 0.62, "magnetic_order": "none"}, "notes_on_the_results": {"notes": ["Spin–orbit coupling doesn't change the gap in r²SCAN on this structure, and so is taken not to change HSE06's."]}, "run_times": {"this_property": ["HSE06 single point with band energies (9 atoms, 81 k-points, bands at 5 k-points): 18 s on 16 vCPUs (AMD EPYC).", "r²SCAN single point, 2 runs (9 atoms): 11 s (36 k-points) and 21 s (144 k-points) on 4 vCPUs (Intel Xeon).", "r²SCAN single point with band energies (9 atoms, 108 k-points, bands at 140 k-points): 8 s on 16 vCPUs (AMD EPYC).", "r²SCAN single point with band energies (9 atoms, 108 k-points, bands at 20 k-points): 8 s on 4 vCPUs (AMD EPYC).", "r²SCAN+SOC single point with band energies (9 atoms, 81 k-points, with a search for the band edges over many further k-points): 10 s on 16 vCPUs (AMD EPYC).", "Together these used 12 vCPU-minutes.", "Of these, the runs added for a study of the band edges with spin–orbit coupling (methods run: r²SCAN, r²SCAN+SOC) used 7.5 vCPU-minutes.", "A calculation may also rest on runs that weren't added for it."]}}